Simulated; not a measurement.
{"material": "amorphous Si₈₇Ta₁₃ oxide", "family": "silicate, aluminate and oxynitride glasses", "design": {"Al": 0, "Mg": 0, "Sr": 0, "La": 0, "Y": 0, "Sc": 0, "Ta": 13, "Ti": 0, "nitrogen": 0}, "nominal_atomic_percent": {"Si": 28.39, "Ta": 4.24, "O": 67.37}, "method": "One small cell of this glass, which a learned potential quenched from the melt. r²SCAN in the DFT code relaxed the atoms without spin, in a cell whose volume the potential had set, and HSE06 was run on the result. A gap lies between a cell's highest filled and lowest empty levels at Γ, so tail and defect states count. The formation energy is from the elements' crystals and O₂ and N₂ molecules, with no correction. The quench is many orders of magnitude faster than any real melt's, and the glass has no hydrogen or pores, so a deposited film may be denser or lighter. This composition may crystallise or unmix when it is really melted.", "check_against_measurements": "None of these values has been checked against measurements.", "atoms_in_the_cell": {"O": 53, "Si": 24, "Ta": 2}, "shows_crystalline_order": false, "formation_energy_ev_per_atom": -2.903, "r2scan_gap_ev": 4.745, "hse06_gap_ev": 5.939, "relaxation": {"converged": true, "steps": 7, "energy_change_ev": -0.165, "largest_force_left_ev_per_angstrom": 0.06}, "structure_from_the_learned_potential": {"cubic_cell_side_angstrom": 10.705, "positions_angstrom": {"O": [[4.213, 6.869, 2.748], [5.487, 8.614, 6.16], [0.751, 2.316, 2.754], [1.14, 3.117, 9.187], [8.919, 6.521, 0.857], [6.945, 7.265, 2.36], [2.141, 1.678, 0.497], [9.496, 8.426, 8.808], [9.492, 0.0, 9.944], [9.898, 8.897, 4.599], [7.872, 8.797, 0.21], [3.323, 2.402, 4.586], [9.938, 2.418, 0.142], [6.467, 6.708, 10.452], [6.262, 6.275, 5.433], [5.099, 6.811, 8.096], [10.221, 0.947, 4.736], [5.901, 0.392, 6.758], [2.042, 0.829, 8.588], [8.802, 2.512, 3.283], [1.958, 0.651, 5.806], [6.377, 3.44, 8.557], [10.595, 7.366, 6.719], [0.6, 6.509, 4.395], [0.735, 9.71, 7.357], [3.5, 9.87, 7.255], [3.815, 2.553, 9.28], [2.396, 0.435, 3.022], [7.87, 4.369, 6.586], [8.456, 10.25, 6.257], [2.192, 4.616, 3.594], [6.236, 4.624, 2.142], [4.716, 4.625, 4.323], [4.012, 3.224, 2.219], [10.506, 5.073, 2.409], [3.87, 7.295, 10.372], [4.654, 4.907, 9.841], [10.652, 3.779, 4.662], [7.539, 6.99, 7.267], [0.866, 7.007, 1.037], [10.626, 4.939, 10.49], [7.382, 10.083, 8.617], [6.307, 1.97, 2.75], [9.159, 3.712, 8.725], [2.239, 9.602, 0.5], [5.783, 2.783, 0.3], [7.998, 1.798, 7.407], [8.201, 0.875, 1.308], [0.099, 0.27, 1.471], [7.993, 0.022, 3.756], [4.214, 10.556, 4.811], [8.864, 6.405, 5.018], [1.322, 7.756, 8.95]], "Si": [[9.622, 0.9, 0.551], [7.44, 0.291, 7.269], [7.845, 3.327, 7.863], [8.529, 9.456, 9.589], [10.182, 7.38, 5.159], [5.968, 7.263, 6.834], [0.651, 4.999, 3.787], [2.051, 10.641, 7.264], [10.375, 5.891, 1.041], [0.162, 8.334, 7.972], [7.525, 7.325, 0.836], [2.944, 0.836, 4.51], [4.767, 10.064, 6.25], [10.302, 2.368, 3.901], [5.601, 3.147, 1.864], [5.067, 6.445, 9.707], [9.189, 10.372, 4.822], [1.447, 1.114, 1.87], [2.301, 2.044, 9.617], [10.39, 3.531, 9.774], [5.158, 3.387, 9.641], [3.525, 3.736, 3.702], [7.79, 1.33, 2.799], [7.798, 5.878, 6.074]], "Ta": [[5.646, 6.062, 3.295], [2.117, 7.951, 10.662]]}}, "structure_relaxed_by_dft": {"cubic_cell_side_angstrom": 10.705, "positions_angstrom": {"O": [[4.189, 6.764, 2.748], [5.501, 8.625, 6.137], [0.785, 2.332, 2.781], [1.136, 3.118, 9.229], [8.923, 6.544, 0.897], [6.865, 7.272, 2.294], [2.14, 1.654, 0.508], [9.539, 8.449, 8.825], [9.509, 0.025, 9.949], [9.874, 8.893, 4.569], [7.881, 8.806, 0.189], [3.275, 2.401, 4.588], [9.955, 2.433, 0.207], [6.538, 6.683, 10.382], [6.238, 6.28, 5.481], [5.059, 6.845, 8.094], [10.213, 0.947, 4.722], [5.931, 0.393, 6.739], [2.052, 0.85, 8.578], [8.82, 2.5, 3.24], [1.973, 0.611, 5.791], [6.379, 3.408, 8.579], [10.561, 7.382, 6.704], [0.559, 6.502, 4.388], [0.8, 9.679, 7.385], [3.543, 9.9, 7.264], [3.806, 2.576, 9.299], [2.399, 0.412, 3.01], [7.876, 4.39, 6.633], [8.476, 10.238, 6.248], [2.194, 4.649, 3.607], [6.203, 4.638, 2.127], [4.726, 4.603, 4.315], [3.999, 3.208, 2.239], [10.516, 5.037, 2.391], [3.952, 7.346, 10.405], [4.666, 4.923, 9.832], [10.633, 3.781, 4.662], [7.516, 7.016, 7.309], [0.856, 7.029, 1.061], [10.611, 4.972, 10.468], [7.421, 10.087, 8.597], [6.307, 1.989, 2.753], [9.153, 3.667, 8.761], [2.143, 9.542, 0.301], [5.768, 2.787, 0.312], [8.018, 1.799, 7.379], [8.178, 0.859, 1.294], [0.086, 0.283, 1.516], [7.978, 0.04, 3.756], [4.242, 10.584, 4.803], [8.816, 6.419, 5.04], [1.326, 7.643, 8.927]], "Si": [[9.619, 0.903, 0.577], [7.461, 0.29, 7.253], [7.844, 3.318, 7.884], [8.557, 9.475, 9.59], [10.149, 7.383, 5.147], [5.959, 7.286, 6.852], [0.638, 4.989, 3.779], [2.085, 10.644, 7.264], [10.382, 5.911, 1.046], [0.194, 8.311, 7.975], [7.52, 7.334, 0.819], [2.948, 0.827, 4.496], [4.785, 10.079, 6.238], [10.299, 2.374, 3.892], [5.581, 3.157, 1.871], [5.096, 6.464, 9.704], [9.182, 10.375, 4.799], [1.441, 1.12, 1.886], [2.302, 2.045, 9.629], [10.386, 3.53, 9.814], [5.154, 3.399, 9.658], [3.517, 3.739, 3.716], [7.779, 1.335, 2.782], [7.776, 5.904, 6.131]], "Ta": [[5.648, 6.056, 3.317], [2.133, 7.861, 10.624]]}}, "run_times": ["a learned potential's quench at 7 K/ps in LAMMPS, 4 melts to a run, 4 runs (398 to 402 atoms): 3,020 to 3,561 s each on 4 vCPUs (AMD EPYC, Intel Xeon).", "a learned potential's quench of 6 small cells in LAMMPS (80 atoms): 198 s on 4 vCPUs (AMD EPYC).", "r²SCAN relaxation, 6 runs (79 to 83 atoms): 23 to 68 s each on 16 vCPUs (AMD EPYC, Intel Xeon).", "r²SCAN single point, 6 runs (79 to 83 atoms): 7 to 14 s each on 16 vCPUs (AMD EPYC, Intel Xeon).", "HSE06 single point, 6 runs (79 to 83 atoms): 13 to 46 s each on 16 vCPUs (AMD EPYC, Intel Xeon)."]}